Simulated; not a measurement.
{"property": "local vibrational modes of a defect", "host": "wurtzite AlN", "formula": "AlN", "defect": "B on a site of Al paired with Sc on a site of Al", "symbol": "B_Al–Sc_Al", "charge": "0", "space_group_of_the_host": "P6_3mc", "series": ["Local modes of B on a site of Al paired with another defect, in wurtzite AlN", "Local modes of B_Al–Sc_Al in wurtzite AlN, by charge", "Local modes of B_Al–Sc_Al(0) across hosts"], "method": "Every value is calculated by DFT, and not measured, in the plane-wave PAW program VASP 6.6.1, and is in the meta-GGA r²SCAN unless it's under another method's name. The cell has 72 sites, on the lattice of r²SCAN in our DFT code, with one mean-value k-point, a cutoff of 500 eV and the PAW files Al, B_GW, N_GW_new and Sc_sv_GW. Each run began with a rough one in PBEsol. The form and spin that it starts from were the lowest at this charge in HSE06, in a search of many sites, shapes and spins in our DFT code, on an earlier build, in which this charge is stable for some Fermi levels. That leaves out states whose carrier spreads into the host's bands. Such a search misses a lower form in about 4% of cases. r²SCAN relaxed that start, and moved the light atom (B#1) by ±0.02 Å along three axes. The other force constants began as the perfect supercell's in r²SCAN, with guessed springs for new bonds. Those that a local mode needs were then calculated, by further moves along it, until at least 95% of it lay along calculated moves. That analysis is by our own code. To compare methods, the screened hybrid HSE06 and the GGAs PBEsol and RPBE were each set to relax the defect in that cell, and to move it there along the highest of those modes, up to three (only the highest of a degenerate set), allowing for a small change in their shape. All keep that one lattice. Each method's own would change its values. There is no dispersion term, spin–orbit coupling, temperature or zero-point expansion of the lattice.", "lab_check": "For modes of heavier atoms, r²SCAN passed a check against 45 measured lines in semiconductors, with none in an oxide. It found no mode for one. Its harmonic values of the rest were 2.0% off on average and 9% at worst, and its changes between defects in one host were 8% off, with the right sign in 269 of the 270 that were over 3%. HSE06 was about 2% off, and PBEsol and RPBE 3 to 4% too low. Over both H and heavier atoms, 45 isotope shifts were 4.6% off. Most of the measured lines were read in abstracts, reviews and tables, and no mode in a gap of the host's bands was among them.", "known_error": "In 95 defects in oxides, nitrides and other crystals with wide gaps, a cell of about twice this size changed local modes by 0.5% on average and 2.6% at most, but for one that relaxed otherwise. A 2×2×2 k-mesh changed those of about 120 defects by 0.2% on average and 3% at most. Harder PAW files at 950 eV changed 115 defects' modes by 0.5% on average and 7% at most. Moving every atom changed three defects' by at most 0.2%. A mode near a band's edge can count as local in one cell and not in another, and one can be missed if it's weakly localised, above all in a gap, or if it lies mostly on a displaced neighbour. Under 1,000 cm⁻¹ HSE06's values, which come from its forces, are now and then rough. ", "definitions": "A local mode here lies outside the perfect crystal's phonon bands (over 1% above their top, or in a gap and 2.5% clear of them), and has at least 30% of its kinetic energy on the light atoms and their neighbours. The defect's other atoms may have modes of their own, which are given apart, and only where they were calculated and lie over 2% above the bands. The point group is that of the atoms within about 3 Å of the defect, to 0.05 Å. Modes that it makes degenerate are given as one, at their mean, since the cell's shape and its k-points can split them, and can lower the point group too. Wavenumbers are harmonic unless they're called anharmonic, and are for each element's commonest isotope. Whether a mode shows in infrared absorption or Raman scattering isn't calculated. A light atom's force constants and own wavenumbers are with every other atom held, along its three principal axes, and aren't lines of a spectrum. Its quartiles are those of the wavenumbers among which its kinetic energy along that axis is shared once all atoms move. Inside the host's bands these are rough, since they rest mostly on the perfect crystal's force constants, and are no sharp lines. A small v is a vacancy.", "notes": ["PBEsol has no value for a mode that may mix strongly with others in that method, or that it found unstable.", "RPBE has no value for a mode that may mix strongly with others in that method, or that it found unstable."], "structure_in_r²SCAN": {"shape": "One B lies on a 4-fold site of Al, with 4 N at 1.62 to 1.73 Å. One Sc lies on a 4-fold site of Al, with 4 N at 2.03 to 2.08 Å. Those two atoms are 3.09 Å apart.", "point_group": "C1", "atoms_Å": {"B#1": "0.000 0.000 0.000", "N#2": "-0.087 1.511 -0.582", "N#3": "-1.339 -0.822 -0.537", "N#4": "0.049 0.013 1.681", "N#5": "1.443 -0.781 -0.543", "Sc#6": "1.584 2.650 -0.088", "N#7": "1.621 2.699 1.980"}, "largest_force_left_eV/Å": 0.006}, "electrons_in_r²SCAN": {"net_spin_μB": 0, "least_gap_within_one_spin_at_the_k_point_eV": 5.27, "energies_of_other_net_spins_above_it_unrelaxed_eV": {"2 μB": 5.16}}, "top_of_the_host's_phonon_bands_in_r²SCAN": "898 cm⁻¹, from the force constants of a perfect cell of 160 sites. Those lack the long-range field of the longest longitudinal optical waves, which may lie higher, or in a gap. Without that field a gap among the optical bands can also close, and a mode in it then isn't listed.", "local_modes": [{"r²SCAN_wavenumber_cm⁻¹": 605, "degeneracy": 1, "lies": "in the gap between the host's phonon bands, from 577 to 623 cm⁻¹", "motion": "It mainly stretches N#2–B#1.", "shares_of_its_kinetic_energy": {"B#1": 0.18, "N#3": 0.15, "N#2": 0.14, "N#4": 0.05, "N#5": 0.03}, "moves_for_a_longest_of_1": {"B#1": "-0.25 -0.87 0.42", "N#2": "-0.52 0.50 -0.30", "N#3": "0.71 -0.16 0.36", "N#4": "-0.11 -0.19 -0.41", "N#5": "-0.14 0.00 0.33", "Sc#6": "0.03 0.10 0.02", "N#7": "0.01 -0.02 0.17"}, "changes_of_bonds_with_those_moves": {"B#1–N#2": 1.55, "B#1–N#3": -1.11, "B#1–N#4": -0.82, "B#1–N#5": -0.28}, "isotopes_in_r²SCAN": [{"change": "¹⁰B in place of ¹¹B at B#1", "no_value": "It then mixes with other modes, or no longer counts as local."}], "by_method_cm⁻¹": {"r²SCAN": 605, "HSE06": 623}, "methods'_range_as_%_of_their_mean": 2.9}, {"r²SCAN_wavenumber_cm⁻¹": 599, "degeneracy": 1, "lies": "in the gap between the host's phonon bands, from 577 to 623 cm⁻¹", "motion": "It's mostly a motion of other atoms, with under a tenth of its kinetic energy on B#1.", "shares_of_its_kinetic_energy": {"N#2": 0.18, "N#5": 0.13, "N#3": 0.08, "N#7": 0.06, "B#1": 0.05, "N#4": 0.04, "Sc#6": 0.02}, "moves_for_a_longest_of_1": {"B#1": "0.48 0.28 0.03", "N#2": "-0.50 -0.71 -0.50", "N#3": "0.13 -0.64 0.04", "N#4": "0.15 0.34 0.23", "N#5": "0.62 0.32 0.47", "Sc#6": "0.08 0.06 0.16", "N#7": "0.08 0.07 -0.57"}, "changes_of_bonds_with_those_moves": {"B#1–N#2": -0.68, "B#1–N#3": 0.73, "B#1–N#4": 0.19}, "isotopes_in_r²SCAN": [{"change": "¹⁰B in place of ¹¹B at B#1", "wavenumber_cm⁻¹": 601, "shift_cm⁻¹": 1.2}], "by_method_cm⁻¹": {"r²SCAN": 599, "HSE06": 597, "PBEsol": 590, "RPBE": 594}, "methods'_range_as_%_of_their_mean": 1.7}], "light_atoms_in_r²SCAN": [{"atom": "B#1", "neighbours_Å": {"N#2": 1.621, "N#3": 1.66, "N#4": 1.682, "N#5": 1.728}, "principal_axes": [{"axis": "-0.28 -0.92 0.27", "force_constant_eV/Å²": 17.9, "own_wavenumber_cm⁻¹": 664, "quartiles_cm⁻¹": [550, 600, 770]}, {"axis": "0.38 0.15 0.91", "force_constant_eV/Å²": 15.2, "own_wavenumber_cm⁻¹": 612, "quartiles_cm⁻¹": [520, 560, 710]}, {"axis": "0.88 -0.36 -0.30", "force_constant_eV/Å²": 13.1, "own_wavenumber_cm⁻¹": 570, "quartiles_cm⁻¹": [440, 480, 690]}]}], "bonds_by_method_Å": {"mean from B#1 to N#2, N#3 and N#4": {"r²SCAN": 1.655, "HSE06": 1.648, "PBEsol": 1.644, "RPBE": 1.648}}, "host_crystal": {"primitive_cell_Å": ["3.1071 0.0000 0.0000", "-1.5536 2.6908 0.0000", "0.0000 0.0000 4.9789"], "supercell_matrices": {"72 sites": [[-3, -1, -1], [3, 1, -1], [0, -3, 1]]}}, "run_times": ["r²SCAN relaxation, force constants and local modes, in VASP, in the small cell (72 atoms): 5,699 s on 16 vCPUs (Intel Xeon).", "HSE06 relaxation and displacements, in VASP, in the small cell (72 atoms): 852 s on 16 vCPUs (AMD EPYC).", "PBEsol relaxation and displacements, in VASP, in the small cell (72 atoms): 146 s on 16 vCPUs (AMD EPYC).", "RPBE relaxation and displacements, in VASP, in the small cell (72 atoms): 354 s on 16 vCPUs (AMD EPYC).", "r²SCAN single point at another spin, in VASP, in the small cell (72 atoms): 95 s on 16 vCPUs (AMD EPYC)."]}